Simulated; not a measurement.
{"formula": "ZrAgSn", "space_group": "P6_3mc", "property": "Bader charges", "method": {"name": "r²SCAN, with Bader's analysis of the density", "program": "our DFT code", "known_error": "In our tests on over 100 crystals, our DFT code's and VASP's mean charges of an element differed by 0.01 e in the median, and by about 0.3 e at most, in perchlorates, where our DFT code's match a calculation with all the electrons."}, "notes": ["A Bader charge is not an oxidation state: in a salt it's usually smaller, and in an alloy it also counts how the atoms share the space.", "Our own script averages the atoms' charges, and gives any maximum of the density on a bond between two like atoms of a non-metal or metalloid to those atoms.", "Electrons between the atoms, as in an electride, count as an atom's unless the density has a maximum there.", "The values leave out spin–orbit coupling."], "caution": "The crystal's structure or ground state is in some doubt; see the notes after the results.", "structure": {"cell": {"a": 4.69, "c": 6.524}, "sites": [["Zr", "2a", 0, 0, 0], ["Ag", "2b", "1/3", "2/3", 0.2208], ["Sn", "2b", "1/3", "2/3", 0.7586]], "relaxed_in": "r²SCAN", "starting_structure": "a guess, made by putting other elements into a known structure and scaling its cell"}, "values": {"mean_charges_e": {"Zr": 1.25, "Ag": -0.68, "Sn": -0.57}, "mean_basin_volumes_Å3": {"Zr": 17.0, "Ag": 20.6, "Sn": 24.6}}, "ground_state": {"method": "r²SCAN", "program": "our DFT code", "energy_above_hull_meV_per_atom": 96, "magnetic_order": "none"}, "notes_on_the_results": {"notes": ["The remaining notes are on the crystal's structure and ground state.", "Another structure of this formula, one built by analogy with a form of ZrCuSn, in space group Pnma, lies 6 meV per atom below the crystal."]}, "run_times": {"this_property": ["Our DFT code, r²SCAN single point with Bader charges (6 atoms, 968 k-points): 54 s on 4 vCPUs (Intel Xeon)."]}}